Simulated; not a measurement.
{"subject": "a clean grain boundary", "material": "NiSi2 (fluorite)", "boundary": "Σ17 (223)[1-10] symmetric tilt boundary", "method": "Plane-wave PAW DFT in our DFT code, at 0 K, without vibrations or spin–orbit coupling. The cell is a periodic bicrystal of 114 atoms, with two equivalent boundaries about 13 Å apart. r²SCAN relaxed its atoms (to 0.01 eV/Å, from a shaken start in place of the program's test for saddles) and its third vector, with the other two held at r²SCAN's bulk lattice. The boundary's energy is the bicrystal's excess over the perfect crystal, on the same k-points in the plane. The work of separation is the energy to part one boundary into two faces in the same repeat, so it has no plastic work and no larger reconstruction. The faces are as the cut leaves them, and may keep part of the boundary. r²SCAN relaxed the faces on a coarser mesh, and their energy is on the bicrystal's. The values in PBEsol and RPBE are single points on r²SCAN's structures, scaled evenly to each method's own bulk volume. The bicrystal's mesh has 64 k-points, a Gaussian smearing of 0.15 eV is extrapolated to none, and the smooth cutoff's middle is 480 eV in r²SCAN, 450 eV in PBEsol and 450 eV in RPBE. The search for lower electronic states was on for these energies.", "search": "Potentials only proposed the structures. 3,161 trials, many with annealing, varied the grains' slide and the boundary's number of atoms, in repeats of up to 2 coincidence cells, at the crystal's own composition. Most ran on the learned potential NEP89, and the learned potential PET-MAD ranked the best. The first two searches, which were independent, ended on the same energy. r²SCAN relaxed 5 candidates, and this is the lowest that ended soundly, or the simplest within 0.003 J/m² plus 0.7% of it. The cut is the weakest that the potential found among 94 flat and wavy ones.", "lab_check": "Our energies of conducting compounds' boundaries have no lab check, as we found no usable measurement.", "our_tests": "These are of samples from all our crystals. Of 62 boundaries searched again, about three times as long and from other seeds, 4 fell by 3 to 5% in energy and no other by over 1%. In 30, grains 1.7 times as thick changed the energy by 1.3% on average (at most 6.5%), and the excess volume by 0.03 Å (10% of its mean). Relaxing 13 again, with no symmetry and the program's own tolerances and test for saddles, left 12 within 0.5%, while one grain of the other transformed. On six, VASP's r²SCAN was within 3% of our DFT code's in the work of separation, and in the energy within 4%, or 0.003 J/m² for a twin of 0.02.", "doubts": ["Its work of separation is an upper bound, as a larger repeat or a further search may find a weaker cut.", "Some of these results are doubtful; see the notes after them."], "geometry": {"relation": "The upper grain is the lower one turned by 180° about the boundary's normal.", "disorientation_deg": 61.9, "lower_grain's_directions": {"x": "[1-10]", "y": "[33-4]"}, "r²SCAN_lattice_constants_A": [5.386, 5.386, 5.386], "in_series": ["symmetric tilt about [1-10], at 86.6° (the tilt angle, which is 0° on (001))"]}, "boundary_energy_J_m2": {"r²SCAN": 0.827, "PBEsol": 0.89, "RPBE": 0.741}, "work_of_separation_J_m2": {"r²SCAN": 1.78, "PBEsol": 1.92, "RPBE": 1.3}, "agreement": "The methods agree on the sign of the boundary's energy, and span 18% of r²SCAN's value. The methods agree on the sign of the work of separation, and span 35% of r²SCAN's value.", "r²SCAN_form": {"about": "A bond joins unlike atoms within 2.92 Å, so any between like atoms go uncounted. An atom is disturbed if its nearest shells, of twelve or more atoms, lie, as a root mean square, over a tenth of the shortest bond from their places in either grain. A hole's radius is the distance from its middle to the nearest nucleus. Counts are for one boundary.", "excess_volume_A3_per_A2": 0.48, "repeat_in_coincidence_cells": 1, "repeat's_area_A2": 59.8, "the_boundary's_plane_is": "no mirror or glide plane", "disturbed_atoms_per_nm2": 48.5, "net_bonds_missing_per_nm2": 13.4, "bonds_cut_in_separation_per_nm2": 6.7, "shortest_distances_A": {"bicrystal": {"Ni–Ni": 2.56, "Ni–Si": 2.22, "Si–Si": 2.29}, "bulk": {"Ni–Ni": 3.81, "Ni–Si": 2.33, "Si–Si": 2.69}}, "roomiest_hole's_radius_A": {"bicrystal": 2.45, "bulk": 2.33}}, "r²SCAN_sites": {"about": "The 12 most disturbed of the boundary's unlike sites, and then the bulk's.", "columns": ["element", "height_over_the_boundary_A", "in_each_repeat", "bonds", "shortest_bond_A", "mean_bond_A", "voronoi_volume_A3", "bader_charge_e"], "rows": [["Si", -1.26, 1, 2, 2.32, 2.36, 15.8, 0.27], ["Si", 0.44, 1, 3, 2.28, 2.32, 17.3, 0.35], ["Ni", -0.78, 1, 7, 2.29, 2.37, 11.9, -0.7], ["Si", 0.33, 1, 3, 2.3, 2.33, 15.5, 0.31], ["Ni", 0.49, 1, 6, 2.23, 2.27, 13.6, -0.87], ["Si", 1.62, 1, 3, 2.31, 2.33, 15.8, 0.31], ["Si", -0.66, 1, 3, 2.32, 2.34, 15.7, 0.28], ["Si", 0.59, 1, 5, 2.37, 2.42, 14.6, 0.35], ["Si", 1.7, 1, 3, 2.35, 2.37, 16.4, 0.28], ["Ni", 2.54, 1, 7, 2.23, 2.3, 12.2, -0.99], ["Ni", -1.57, 1, 7, 2.22, 2.31, 12.5, -0.94], ["Si", -0.8, 1, 3, 2.37, 2.38, 16.6, 0.29], ["Ni", "bulk", null, 8, 2.33, 2.33, 11.0, -0.98], ["Si", "bulk", null, 4, 2.33, 2.33, 14.0, 0.49]]}, "r²SCAN_other_forms": [{"repeat_in_coincidence_cells": 1, "boundary_energy_J_m2": 0.892, "excess_volume_A3_per_A2": 0.45}, {"repeat_in_coincidence_cells": 1, "boundary_energy_J_m2": 0.982, "excess_volume_A3_per_A2": 0.4}], "r²SCAN_structure": {"about": "The relaxed bicrystal, in Cartesian Å. One boundary lies at z = 12.89, and the other at about 0.", "cell": [[3.809, 0.0, 0.0], [0.0, 15.703, 0.0], [0.0, 0.0, 25.788]], "atoms": ["Si 2.02 6.38 0.33", "Si 1.93 10.95 0.44", "Ni 1.98 8.67 0.49", "Si 3.80 3.20 0.59", "Ni 0.08 5.45 1.33", "Si 0.08 7.77 1.37", "Si 1.91 15.65 1.62", "Si 0.01 12.51 1.70", "Ni 1.91 2.29 1.77", "Si 1.98 4.55 2.19", "Ni 0.01 14.71 2.54", "Si 0.01 1.35 2.64", "Si 1.96 9.15 2.67", "Ni 1.92 11.50 2.72", "Si 1.92 13.76 3.33", "Si 0.05 5.95 3.49", "Ni 0.05 8.27 3.70", "Si 0.02 10.61 3.76", "Si 1.93 2.75 4.00", "Ni 1.96 5.05 4.52", "Si 1.96 7.37 4.66", "Si 0.02 15.21 4.71", "Ni 0.03 1.83 4.98", "Si 1.92 11.99 5.10", "Si 0.05 4.13 5.45", "Ni 1.93 14.27 5.68", "Si 1.93 0.89 5.93", "Si 0.05 8.74 5.94", "Ni 0.02 11.08 6.06", "Si 0.02 13.36 6.60", "Si 1.95 5.52 6.77", "Ni 1.95 7.83 6.91", "Si 1.93 10.15 7.08", "Si 0.03 2.32 7.28", "Ni 0.04 4.61 7.79", "Si 0.05 6.94 7.92", "Si 1.93 14.77 7.94", "Ni 1.94 1.39 8.19", "Si 0.02 11.54 8.40", "Si 1.94 3.68 8.76", "Ni 0.02 13.85 8.89", "Si 0.03 0.45 9.14", "Si 1.98 8.32 9.21", "Ni 1.91 10.64 9.28", "Si 1.92 12.89 9.84", "Si 0.05 5.11 10.12", "Ni 0.06 7.42 10.12", "Si 0.10 9.74 10.41", "Si 1.95 1.85 10.55", "Ni 1.95 4.11 11.08", "Si 1.96 6.58 11.20", "Si 0.06 14.21 11.23", "Ni 0.04 0.86 11.33", "Si 2.30 10.96 11.63", "Si 0.03 3.12 12.09", "Ni 1.97 13.21 12.11", "Si 1.95 15.60 12.23", "Si 1.79 9.33 13.22", "Si 1.88 4.75 13.33", "Ni 1.83 7.03 13.38", "Si 0.01 12.50 13.49", "Ni 3.72 10.25 14.22", "Si 3.73 7.93 14.26", "Si 1.90 0.06 14.52", "Si 3.80 3.19 14.60", "Ni 1.90 13.41 14.66", "Si 1.83 11.15 15.08", "Ni 3.80 0.99 15.44", "Si 3.80 14.36 15.54", "Si 1.85 6.55 15.56", "Ni 1.89 4.20 15.62", "Si 1.89 1.94 16.22", "Si 3.75 9.75 16.38", "Ni 3.76 7.44 16.60", "Si 3.79 5.09 16.66", "Si 1.88 12.95 16.90", "Ni 1.85 10.65 17.41", "Si 1.85 8.34 17.55", "Si 3.79 0.49 17.61", "Ni 3.78 13.87 17.87", "Si 1.88 3.72 17.99", "Si 3.76 11.58 18.34", "Ni 1.88 1.43 18.57", "Si 1.88 14.81 18.82", "Si 3.76 6.96 18.83", "Ni 3.79 4.63 18.95", "Si 3.79 2.35 19.49", "Si 1.86 10.19 19.66", "Ni 1.86 7.87 19.81", "Si 1.88 5.55 19.97", "Si 3.78 13.38 20.18", "Ni 3.77 11.10 20.68", "Si 3.76 8.76 20.82", "Si 1.88 0.94 20.83", "Ni 1.87 14.31 21.08", "Si 3.79 4.16 21.29", "Si 1.86 12.02 21.65", "Ni 3.79 1.86 21.78", "Si 3.78 15.25 22.04", "Si 1.83 7.38 22.10", "Ni 1.90 5.06 22.18", "Si 1.89 2.82 22.74", "Si 3.76 10.59 23.01", "Ni 3.74 8.28 23.02", "Si 3.70 5.96 23.31", "Si 1.86 13.86 23.44", "Ni 1.86 11.59 23.98", "Si 1.85 9.12 24.09", "Si 3.75 1.50 24.12", "Ni 3.76 14.85 24.22", "Si 1.50 4.74 24.53", "Si 3.77 12.59 24.98", "Ni 1.84 2.50 25.01", "Si 1.86 0.11 25.13"]}, "notes_on_the_results": {"doubts": ["Few or none of the search's random starts led straight to this form, so a lower one may well exist.", "The grains are distorted even in their middles (an atom's neighbours lie up to 0.16 Å from their places), so the two boundaries interact. ", "Its other forms may differ from it only in their grains' thickness."]}, "run_times": ["search for the boundary's low forms, on the learned potential NEP89 (in LAMMPS) and the learned potential PET-MAD, 4 runs: 1,265 to 1,712 s each on 16 vCPUs (AMD EPYC, Intel Xeon).", "r²SCAN relaxation of the bulk, in our DFT code (3 atoms): 19 s on 16 vCPUs (AMD EPYC).", "r²SCAN relaxation of one form of the boundary, with single points of it and of the perfect crystal, in our DFT code, 4 runs (114 to 120 atoms): 557 to 741 s each on 16 vCPUs (AMD EPYC, Intel Xeon).", "r²SCAN relaxation of one form of the boundary, with single points of it and of the perfect crystal, in our DFT code (234 atoms): 1,820 s on 32 vCPUs (Intel Xeon).", "r²SCAN single points of the bicrystal and the perfect crystal, in our DFT code, 3 runs (114 to 120 atoms): 425 to 804 s each on 32 vCPUs (AMD EPYC).", "search for the weakest cut, on the learned potential PET-MAD (114 atoms): 173 s on 16 vCPUs (AMD EPYC).", "r²SCAN relaxation and single point of the cleaved cell, in our DFT code (114 atoms): 610 s on 32 vCPUs (AMD EPYC).", "PBEsol relaxation of the bulk, in our DFT code (3 atoms): 17 s on 16 vCPUs (AMD EPYC).", "PBEsol single points of the bicrystal and the perfect crystal, in our DFT code (114 atoms): 404 s on 16 vCPUs (AMD EPYC).", "PBEsol single point of the cleaved cell, in our DFT code (114 atoms): 297 s on 32 vCPUs (Intel Xeon).", "RPBE relaxation of the bulk, in our DFT code (3 atoms): 24 s on 16 vCPUs (AMD EPYC).", "RPBE single points of the bicrystal and the perfect crystal, in our DFT code (114 atoms): 623 s on 16 vCPUs (AMD EPYC).", "RPBE single point of the cleaved cell, in our DFT code (114 atoms): 330 s on 32 vCPUs (AMD EPYC)."]}